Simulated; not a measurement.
{"film": "amorphous Ga–Zn oxide (Ga:Zn = 1:1)", "defect": "one added O", "series": "Added O atoms in amorphous Ga–Zn oxide (Ga:Zn = 1:1), from site to site", "method": "Plane-wave PAW DFT in our DFT code, at the one k-point (¼, ¼, ¼) and at the film's own fixed lattice. r²SCAN found the structures, with the middle of a smooth cutoff at 330 eV in the searches and then at 540 eV. HSE06, DD-PBE0 and HISS are single points at those structures, at 510 eV. DD-PBE0 has 1/ε∞ = 0.306 of exact exchange, by the film's calculated ε∞, and HISS is a double range-separated hybrid. An even number of electrons was relaxed without spin, and then tested for a lower magnetic state in r²SCAN, but in the hybrids only at a peroxide's saddles with a narrow gap. \"HSE06, relaxed\" is no single point, but has each structure converged again in HSE06. At each charge DFT relaxed starting structures about the site. Where a first round of those gave a form of the wanted sort, with an even number of electrons, a learned potential proposed more. The lowest form of that sort was taken, which needn't be the lowest in the cell. Where hops were searched, it then settled, step by step, into any lower minimum that it reaches with its charge kept, either over less than 0.2 eV or, if that minimum is no hop away, by a way no higher than its lowest hop. The film wasn't annealed about it. At −2 the added O is an oxide ion like the rest, and is taken to be the one that is left over when all O are matched to the perfect film's sites by the least movement. At 0 two O are bonded, as a peroxide. The first starts lay within about 3.5 Å of the chosen O, and were followed wherever they relaxed to. The charge −1, which has one hole within 4.2 Å of the added O, was searched from their forms. A single hole counts as trapped if two atoms have at least 0.45 of its spin in r²SCAN, by Hirshfeld's moments. r²SCAN tends to spread a hole, and to distort the film too little about it. It may find none where a hybrid would, and the hybrids' single points may bind one too weakly. That, or a missed form, would make the correlation energy U too low. So a hole was also relaxed in HSE06 directly, with the metals pushed back from one O near the defect, and the spin set there. It began from r²SCAN's lowest minimum, or from the form with no hole, and r²SCAN's starts may include its result. In \"HSE06, relaxed\", levels and comparisons between sites take the lower of the two forms, unless that hole went over 4.2 Å away. Where it's over 0.1 eV the lower, those comparisons leave out the other methods' values that involve this charge, as a film's means always do. They leave out those values in every method where HSE06's hole didn't stay at the defect, and r²SCAN's lies over 0.2 eV above one that spread or went elsewhere. A hop moves the defect by over 1.5 Å, or changes which anions are bonded to each other. It keeps its charge all the way, and in r²SCAN has a barrier back of at least 0.15 eV. Ways on which the charge leaves for a band weren't aimed at, and don't count. An oxide ion often moves by pushing on the next, so any O within 3 Å of it may make that move. But where the spare's own place moves no more than 1.5 Å, it's called a rearrangement, and isn't ranked among the ion's hops. A peroxide's paths were searched without spin, so a lower one on which its two holes part would be missed. A hop's barrier is r²SCAN's highest saddle over the start, with no zero-point energy or correction for images. Where it has several, those within 0.1 eV of that one were tested too, and some lower ones, as where its prefactor is large. So was every saddle at which a peroxide's bond is over 1.6 Å long, or shared with a third O, as the hybrids raise those. Its rate adds the waiting time over any of them that lengthens the wait by a quarter or more in some method. An untested one may still be the slowest. A rate is along that one way, and counts no time in any minimum but the start. A hop's end may fall further. A single hop may be undone, so these aren't the activation energies of diffusion. Climbing-image nudged elastic bands (NEBs) ran towards the likeliest neighbouring minima. A saddle was sought at each hump, and any that converged was relaxed down both sides, until saddles, or NEBs with no hump, joined the two ends, or a few rounds had run. The lowest hops found are given, with each sort of end in turn. Rates are from harmonic transition-state theory with quantum modes and no thermal expansion, times Skodje and Truhlar's tunnelling factor for a parabolic barrier. A prefactor is one saddle's rate divided by exp(−barrier/kT), so it includes the zero-point energy, which the barrier leaves out. Every method's rate has r²SCAN's prefactor, in which any other mode within 15 cm⁻¹ of zero counts as 15. The modes are the whole cell's, at the lower cutoff. Structures and charges are r²SCAN's. A way that was still unjoined after a few rounds of NEBs was dropped, unless those put it under every joined hop, in which case more were run. In, Ga and Zn count as bonded to O, F or N within 2.65, 2.35 and 2.5 Å, and to Cl within 0.35 more. Two anions are bonded within 2.1 Å, or 2.3 with Cl. A metal's count of O leaves out an added O₂. Its bond to O is broken or made if it passes that length by 0.15 Å on both sides.", "film's_making": "The film is modelled by 8 cubic, periodic and stoichiometric cells of 162 atoms, with no surface and no hydrogen of their own. A learned potential cooled each from a melt, at 10 K/ps from 1,900 to 700 K, at no pressure. r²SCAN relaxed the cells to zero pressure, though a cube keeps a shear stress of about 1 GPa, and aged them: it put a vacancy (neutral, and +2) or a proton at each O, or a hydride beside each metal atom, relaxed, undid that and relaxed again, and kept any form that was over 0.04 eV lower with no O–O or metal–metal bond. A wider search can still find lower ones. A sputtered or ALD film isn't made so, and its structure may differ.", "known_errors": "At 14 sites of seven such defects in two compositions, r²SCAN's search was repeated with about twice the starts and paths. Two, of F and Cl in an O's place, found lower starts and hadn't ended. Of the others' 14 lowest barriers, eight stayed within 0.05 eV, and six fell, by 3 to 23%, so a lower hop is often missed. Converged again in cells four times as large, in r²SCAN at the lower cutoff, 13 barriers moved by 0.06 eV (root mean square; 4% of their mean), and one of them by about 20%. Another, which moves 26 atoms, didn't converge there. At the same structures, 94 r²SCAN barriers, none of them O₂'s, differed in VASP by 0.05 eV (root mean square; 4% of their mean), and the oxide ion's by 9%. Against the RPA at the same structures, 131 barriers of F, Cl, N₂ and the oxide ion differed by 8% in r²SCAN, 4% in HSE06, 5% in DD-PBE0 and 14% in HISS (root mean squares, over their mean of 1.3 eV). But 31 of a peroxide were on average 5% under the RPA's in r²SCAN, and 28% over it in HSE06, 33% in DD-PBE0 and 55% in HISS. These defects' prefactors weren't tested, and nor was the harmonic approximation.", "lab_check": "We know of no measured barrier or rate that is surely this defect's, so these values are unchecked.", "cell": {"atoms": "Ga36 Zn36 O90", "side_Å": 12.61, "film's_density_g/cm³": 5.17}, "site": "cell 1, site 138, an O that was chosen at random, apart from its cell's others", "charges": [{"charge": "−2", "start": {"it_is": "an oxide ion", "its_anions": [{"atom": "O", "its_metals_(and_how_many_O_each_has)": "Ga at 1.91 Å (4 O), Ga at 2.02 Å (5 O), Zn at 2.03 Å (5 O), Ga at 2.20 Å (5 O)", "Bader_charge_e": -1.32}]}, "other_charges'_lowest_forms,_with_electrons_at_the_conduction_edge": {"0": {"away_Å": 2.9, "over_this_start,_with_that_move_but_no_barrier_eV": {"r²SCAN": 2.51, "HSE06": 2.96, "DD-PBE0": 3.99, "HISS": 3.74, "HSE06, relaxed": 2.97}}, "−1": {"away_Å": 0.3, "over_this_start,_with_that_move_but_no_barrier_eV": {"r²SCAN": 1.62, "HSE06": 2.06, "DD-PBE0": 2.61, "HISS": 2.52, "HSE06, relaxed": 2.05}}}, "search": "22 relaxations at neighbouring places, 14 NEBs and 20 saddles, some of which may be the same", "hops": [{"hop": "the spare oxide ion moves on", "the_spare's_place_moves,_whichever_O_takes_it,_by_Å": 1.79, "saddles_on_the_way": 3, "film's_change": {"furthest_move": "O by 1.79 Å", "move_over_0.5_Å": "4 O, 1 Ga and 2 Zn", "bonds_broken": "2 Ga–O and 2 Zn–O", "bonds_made": "2 Ga–O and 3 Zn–O"}, "saddle": {"its_unstable_mode_moves_most": "Ga", "moving_O's_metals": "Zn at 1.93 Å (4 O), Ga at 1.94 Å (5 O), Ga at 1.97 Å (5 O)", "atoms_within_3.5_Å_of_the_moving_O_xyz": "O 0.00 0.00 0.00; Zn -1.65 0.23 0.97; Ga -0.31 -1.49 -1.20; Ga 1.95 -0.17 0.24; O 1.72 -1.28 -1.29; O -2.07 -1.62 -0.66; Ga -1.18 2.06 -1.46; O 2.14 1.38 1.36; O -2.53 1.26 -0.58; O -0.18 2.92 -0.21; O 2.03 -1.57 1.48; Zn 1.40 -0.07 -2.82; O -0.41 -0.92 -2.99; Zn 1.78 2.68 -0.15; O 2.09 1.65 -2.01; O -1.36 1.71 2.53; Zn 1.03 -3.19 0.72", "imaginary_wavenumber_cm⁻¹": 118}, "end": {"it_is": "an oxide ion", "its_anions": [{"atom": "O", "its_metals_(and_how_many_O_each_has)": "Zn at 1.95 Å (4 O), Zn at 2.04 Å (4 O), Zn at 2.05 Å (5 O), Ga at 2.18 Å (5 O)", "Bader_charge_e": -1.29}]}, "end_over_the_start_eV": {"r²SCAN": 0.43, "HSE06": 0.47, "DD-PBE0": 0.5, "HISS": 0.56, "HSE06, relaxed": 0.48}, "barrier_eV": {"r²SCAN": 0.69, "HSE06": 0.74, "DD-PBE0": 0.77, "HISS": 0.8, "HSE06, relaxed": 0.74}, "barrier's_range_across_methods": {"eV": 0.1, "percent_of_their_mean": 14}, "zero-point_change_eV": -0.02, "other_saddles_that_slow_it": [{"over_r²SCAN's_highest_eV": {"r²SCAN": -0.06, "HSE06": -0.06, "DD-PBE0": -0.05, "HISS": -0.03}, "imaginary_wavenumber_cm⁻¹": 116, "zero-point_change_eV": -0.03, "prefactor_THz": {"100 °C": 3.1, "250 °C": 2.8, "400 °C": 2.7}}], "rates": {"100 °C": {"prefactor_THz": 12.0, "log10_of_the_rate_per_second": {"r²SCAN": 3.5, "HSE06": 2.9, "DD-PBE0": 2.5, "HISS": 1.9, "HSE06, relaxed": 2.9}, "range_in_decades": 1.6}, "250 °C": {"prefactor_THz": 12.0, "log10_of_the_rate_per_second": {"r²SCAN": 6.0, "HSE06": 5.6, "DD-PBE0": 5.3, "HISS": 4.9, "HSE06, relaxed": 5.6}, "range_in_decades": 1.2}, "400 °C": {"prefactor_THz": 11.0, "log10_of_the_rate_per_second": {"r²SCAN": 7.5, "HSE06": 7.1, "DD-PBE0": 6.9, "HISS": 6.5, "HSE06, relaxed": 7.1}, "range_in_decades": 0.9}}, "notes": ["Its rates count the other saddle given too, while the barrier and the prefactor beside them are those of r²SCAN's highest alone. A height over it is from single points at both saddles, as the search left them, with spin tested only at a narrow gap. Relaxed HSE06 takes HSE06's."]}, {"hop": "the spare oxide ion moves on", "the_spare's_place_moves,_whichever_O_takes_it,_by_Å": 3.76, "saddles_on_the_way": 1, "film's_change": {"furthest_move": "O by 1.64 Å", "move_over_0.5_Å": "3 O and 1 Ga", "bonds_broken": "3 Ga–O", "bonds_made": "2 Ga–O and 2 Zn–O"}, "saddle": {"its_unstable_mode_moves_most": "O", "moving_O's_metals": "Ga at 1.86 Å (4 O), Zn at 1.94 Å (5 O)", "atoms_within_3.5_Å_of_the_moving_O_xyz": "O 0.00 0.00 0.00; Ga -0.79 0.80 -1.49; Zn -1.63 -0.78 0.71; Ga -0.59 2.03 1.17; Zn 1.87 1.67 -0.36; O -0.07 2.43 -0.79; Ga 2.31 -1.16 0.02; O -2.45 0.21 -0.92; O 2.36 0.37 1.11; O -1.29 0.68 2.35; O 1.41 -2.01 -1.33; O 2.18 0.64 -2.27; O -1.74 -2.65 -0.79; Ga -0.21 -2.81 -1.72; O -0.29 0.76 -3.26", "imaginary_wavenumber_cm⁻¹": 146}, "end": {"it_is": "an oxide ion", "its_anions": [{"atom": "O", "its_metals_(and_how_many_O_each_has)": "Ga at 1.84 Å (4 O), Ga at 1.93 Å (5 O), Zn at 2.08 Å (5 O), Zn at 2.47 Å (6 O)", "Bader_charge_e": -1.34}]}, "end_over_the_start_eV": {"r²SCAN": 0.62, "HSE06": 0.59, "DD-PBE0": 0.58, "HISS": 0.57, "HSE06, relaxed": 0.59}, "barrier_eV": {"r²SCAN": 0.91, "HSE06": 0.94, "DD-PBE0": 0.97, "HISS": 1.04, "HSE06, relaxed": 0.95}, "barrier's_range_across_methods": {"eV": 0.13, "percent_of_their_mean": 13}, "zero-point_change_eV": -0.03, "rates": {"100 °C": {"prefactor_THz": 24.0, "log10_of_the_rate_per_second": {"r²SCAN": 1.1, "HSE06": 0.6, "DD-PBE0": 0.2, "HISS": -0.7, "HSE06, relaxed": 0.6}, "range_in_decades": 1.7}, "250 °C": {"prefactor_THz": 22.0, "log10_of_the_rate_per_second": {"r²SCAN": 4.6, "HSE06": 4.3, "DD-PBE0": 4.0, "HISS": 3.3, "HSE06, relaxed": 4.2}, "range_in_decades": 1.2}, "400 °C": {"prefactor_THz": 21.0, "log10_of_the_rate_per_second": {"r²SCAN": 6.5, "HSE06": 6.3, "DD-PBE0": 6.0, "HISS": 5.6, "HSE06, relaxed": 6.2}, "range_in_decades": 1.0}}}], "barriers_of_the_other_hops_that_were_found,_in_r²SCAN_at_the_lower_cutoff_eV": [1.25, 1.46, 1.7]}, {"charge": "0", "start": {"it_is": "a peroxide ion", "bonds": ["O–O at 1.481 Å"], "its_anions": [{"atom": "O", "its_metals_(and_how_many_O_each_has)": "Ga at 1.91 Å (4 O), Zn at 2.00 Å (5 O)", "Bader_charge_e": -0.7}, {"atom": "O", "its_metals_(and_how_many_O_each_has)": "Ga at 1.89 Å (4 O), Zn at 2.32 Å (4 O)", "Bader_charge_e": -0.73}]}, "other_charges'_lowest_forms,_with_electrons_at_the_conduction_edge": {"−1": {"away_Å": 2.9, "over_this_start,_with_that_move_but_no_barrier_eV": {"r²SCAN": -0.89, "HSE06": -0.9, "DD-PBE0": -1.38, "HISS": -1.23, "HSE06, relaxed": -0.92}}, "−2": {"away_Å": 2.9, "over_this_start,_with_that_move_but_no_barrier_eV": {"r²SCAN": -2.51, "HSE06": -2.96, "DD-PBE0": -3.99, "HISS": -3.74, "HSE06, relaxed": -2.97}}}, "search": "36 relaxations at neighbouring places, 11 NEBs and 15 saddles, some of which may be the same", "hops": [{"hop": "the O–O bond passes to another pair of O", "saddles_on_the_way": 1, "film's_change": {"furthest_move": "O by 1.78 Å", "move_over_0.5_Å": "2 O and 1 Zn", "bonds_broken": "2 Ga–O and 1 Zn–O", "bonds_made": "1 Ga–O and 2 Zn–O"}, "saddle": {"its_unstable_mode_moves_most": "O", "bonds": ["O–O at 1.889 Å", "O–O at 2.010 Å"], "its_anions": [{"atom": "O", "its_metals_(and_how_many_O_each_has)": "Zn at 2.03 Å (5 O), Zn at 2.05 Å (5 O), Zn at 2.13 Å (5 O), Ga at 2.14 Å (6 O)", "Bader_charge_e": -0.97}, {"atom": "O", "its_metals_(and_how_many_O_each_has)": "Ga at 1.89 Å (4 O), Zn at 1.99 Å (5 O), Ga at 2.02 Å (5 O)", "Bader_charge_e": -1.07}, {"atom": "O", "its_metals_(and_how_many_O_each_has)": "Ga at 1.94 Å (6 O), Ga at 1.99 Å (5 O), Zn at 2.11 Å (5 O)", "Bader_charge_e": -0.77}], "moving_O's_metals": "Ga at 1.94 Å (6 O), Ga at 1.99 Å (5 O), Zn at 2.11 Å (5 O)", "atoms_within_3.5_Å_of_the_moving_O_xyz": "O 0.00 0.00 0.00; O -0.47 1.56 -0.96; Ga 1.46 1.27 -0.08; Ga -0.71 -1.76 -0.59; O 0.52 -1.66 1.00; Zn -1.68 1.06 0.71; O -1.31 0.09 2.32; O 1.66 0.32 -2.11; O -1.67 -0.78 -2.00; Zn -0.25 0.63 -2.75; Ga 0.08 -0.97 2.71; O 2.77 0.29 0.77; O 1.10 2.33 1.52; O 0.45 -2.37 -1.97; Zn 2.51 -1.64 0.89; Ga 2.10 -1.45 -2.24; O -1.83 -2.89 0.41", "imaginary_wavenumber_cm⁻¹": 241}, "end": {"it_is": "a peroxide ion", "bonds": ["O–O at 1.486 Å"], "its_anions": [{"atom": "O", "its_metals_(and_how_many_O_each_has)": "Zn at 1.95 Å (5 O), Zn at 2.03 Å (5 O)", "Bader_charge_e": -0.66}, {"atom": "O", "its_metals_(and_how_many_O_each_has)": "Ga at 1.89 Å (4 O), Zn at 1.99 Å (4 O)", "Bader_charge_e": -0.73}]}, "end_over_the_start_eV": {"r²SCAN": 0.12, "HSE06": 0.15, "DD-PBE0": 0.16, "HISS": 0.17, "HSE06, relaxed": 0.14}, "barrier_eV": {"r²SCAN": 0.98, "HSE06": 1.47, "DD-PBE0": 1.63, "HISS": 1.9, "HSE06, relaxed": 1.46}, "barrier's_range_across_methods": {"eV": 0.92, "percent_of_their_mean": 62}, "zero-point_change_eV": -0.06, "rates": {"100 °C": {"prefactor_THz": 25.0, "log10_of_the_rate_per_second": {"r²SCAN": 0.1, "HSE06": -6.5, "DD-PBE0": -8.6, "HISS": -12.3, "HSE06, relaxed": -6.3}, "range_in_decades": 12.4}, "250 °C": {"prefactor_THz": 18.0, "log10_of_the_rate_per_second": {"r²SCAN": 3.8, "HSE06": -0.9, "DD-PBE0": -2.4, "HISS": -5.1, "HSE06, relaxed": -0.8}, "range_in_decades": 8.9}, "400 °C": {"prefactor_THz": 16.0, "log10_of_the_rate_per_second": {"r²SCAN": 5.9, "HSE06": 2.2, "DD-PBE0": 1.0, "HISS": -1.0, "HSE06, relaxed": 2.3}, "range_in_decades": 6.9}}}], "barriers_of_the_other_hops_that_were_found,_in_r²SCAN_at_the_lower_cutoff_eV": [1.41, 1.84, 2.45], "notes": ["r²SCAN's search also met a minimum 0.79 eV under the start, with the defect 3.2 Å away and 2 of the atoms moved by over 0.5 Å.", "In r²SCAN, HSE06, DD-PBE0, HISS and relaxed HSE06, another charge's lowest form lies under the top of every hop that was found, so it may sooner change its charge in a film that has free electrons. Doing so in place may take more."]}], "note_on_the_runs": "A run of rough relaxations has up to four, with the time of all and the steps of the longest.", "run_times": ["rough r²SCAN relaxations of a search, in our DFT code, 15 runs (163 atoms): 338 to 2,471 s each on 4 vCPUs (AMD EPYC, Intel Xeon).", "rough r²SCAN bands, with their saddles and descents, in our DFT code, 25 runs (163 atoms): 244 to 6,958 s each on 4 vCPUs (AMD EPYC, Intel Xeon).", "r²SCAN saddle search and single point, in our DFT code, 3 runs (163 atoms): 263 to 1,164 s each on 8 vCPUs (Intel Xeon).", "single points in HSE06, DD-PBE0, HISS, with the search for lower states, in our DFT code, 6 runs (163 atoms): 40 to 57 s each on one H100.", "HSE06 saddle search and single point, in our DFT code, 3 runs (163 atoms): 25 to 29 s each on one H100.", "r²SCAN relaxation and single point, in our DFT code, 3 runs (163 atoms): 216 to 302 s each on 8 vCPUs (AMD EPYC, Intel Xeon).", "HSE06 relaxation and single point, in our DFT code, 3 runs (163 atoms): 22 to 28 s each on one H100.", "the whole cell's rough r²SCAN force constants, by finite differences, in our DFT code, 6 runs (163 atoms): 142 to 216 s each on one H100.", "single points in r²SCAN, HSE06, DD-PBE0, HISS, with the search for lower states, in our DFT code, 2 runs (163 atoms): 55 to 61 s each on one H100."]}